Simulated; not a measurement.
{"formula": "CmS2Br2", "space_group": "C2/m", "property": "magnetic ground state among collinear orders", "method": {"name": "r²SCAN+rVV10", "program": "dft", "known_error": "On compounds of Ce, Yb and the actinides in our tests, it told rightly whether a magnet has a net moment or is an antiferromagnet in 29 of 41, and gave moments to 30 of 43 that have no magnetic order."}, "notes": ["The moments are spins alone, and a site's is that within a sphere whose radius is about 0.4 of its atom's shortest bond.", "The values with spin–orbit coupling rest on a further run, with no atom moved and the spins started along c. All the others leave it out.", "Nearly all the compounds of Cm from which the hull is built are copies of like elements' compounds, so a missing competing phase is likelier than usual.", "The gap in r²SCAN+rVV10 is typically 20 to 30% too narrow, by our tests."], "caution": "Some of these results are doubtful; see the notes after them.", "values": {"magnetic_order": "antiferromagnetic", "kind_of_order_is_decided_in_this_method": true, "net_moment_μB_per_formula_unit": 0.0, "site_moments_μB": {"Cm": [6.71, -6.71]}, "with_spin_orbit": {"sizes_of_spin_moments_μB": {"Cm": 6.54}}, "without_it_on_the_same_k_points": {"sizes_of_spin_moments_μB": {"Cm": 6.71}}, "list_of_orders": [{"order": "spins opposed in all of the Cm–Cm pairs at 4.33 Å, all at 4.63 Å and all at 7.18 Å", "energy_meV_per_magnetic_atom": -9.2}, {"order": "the ground state's order (spins opposed in all of the Cm–Cm pairs at 4.33 Å, all at 4.63 Å and none at 7.18 Å)", "energy_meV_per_magnetic_atom": -9.2}, {"order": "spins opposed in half of the Cm–Cm pairs at 4.33 Å, all at 4.63 Å and none at 7.18 Å", "energy_meV_per_magnetic_atom": -7.2}, {"order": "spins opposed in half of the Cm–Cm pairs at 4.33 Å, all at 4.63 Å and all at 7.18 Å", "energy_meV_per_magnetic_atom": -7.2}, {"order": "parallel spins", "energy_meV_per_magnetic_atom": 0}]}, "structure": {"cell": {"a": 7.384, "b": 13.723, "c": 7.176, "beta": 109.53}, "sites": [["Cm", "4g", 0, 0.1683, 0], ["S", "4i", 0.0943, 0, 0.2569], ["S", "4i", 0.2496, 0, 0.0778], ["Br", "8j", 0.2845, 0.2871, 0.2638]], "relaxed_in": "r²SCAN+rVV10", "starting_structure": "a guess, made by putting other elements into another crystal's structure, with its cell estimated from like compounds, by learned potentials and a fit to DFT's volumes"}, "ground_state": {"method": "r²SCAN+rVV10", "program": "dft", "energy_above_hull_meV_per_atom": 98}, "notes_on_the_results": {"notes": ["By their coarse meshes of k-points, the list's energies can be several meV off.", "The crystal's relaxation moved far from the starting structure.", "Another structure of this formula, one built by analogy with a form of GdS₂Br₂, in space group P-1, lies 17 meV per atom below the crystal.", "Spins are opposed in all of the Cm–Cm pairs at 4.32 Å and in all at 4.62 Å. The spins form alternating (010) layers, 2.2 to 4.6 Å apart.", "This is the lowest state found from 17 collinear starts. The list's distances and energies, per Cm, are from rougher runs with fewer k-points, on the structure relaxed from parallel spins. With the two compared states relaxed and with the full k-points, this state lies 9.4 meV per Cm below parallel spins. The list leaves out further states, from −4.9 up."]}}